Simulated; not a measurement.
{"series": "Pairs of O on a site of C with a defect on a site of C in diamond, at the charge 0", "what_changes": "the partner", "about": "These values are gathered from the members' own records, and the series may have further members that aren't given here. A pair of members is compared in the methods that have both. The methods disagree on it if two put it in opposite orders, each by more than any stated margin, and it's otherwise too close to tell if one is within that margin. Signs are counted likewise. A percentage is null where the mean size is within the margin. Agreement between methods doesn't show that they're right.", "quantities": [{"quantity": "the relaxation volume, in Å³", "methods_and_checks": ["Plane-wave PAW DFT, from supercells' stresses, with each method on its own lattice. Against measurements, and as a share of their mean size, HSE06 missed the volumes of 12 dopants in Si, Ge, GaAs and diamond by 20% on average, the pressure shifts of 16 levels in Si, Ge, GaAs and InP by 19%, and the traceless dipoles of 6 defects in Si and diamond by 26%, with every clear sign right. Most of those levels' shifts are largely the band's own. No other host was checked, and so no oxide or nitride."], "members": [{"member": "Al on a site of C", "HSE06": 11.6, "DD-r²SCAN": 11.6, "r²SCAN": 11.9}, {"member": "B on a site of C", "HSE06": 3.8, "DD-r²SCAN": 3.8, "r²SCAN": 3.9}, {"member": "Be on a site of C", "HSE06": 4.0, "DD-r²SCAN": 4.1, "r²SCAN": 4.3}, {"member": "Ge on a site of C", "HSE06": 12.3, "DD-r²SCAN": 12.3, "r²SCAN": 12.7}, {"member": "Mg on a site of C", "HSE06": 11.9, "DD-r²SCAN": 12.0, "r²SCAN": 12.2}, {"member": "N on a site of C", "HSE06": 3.7, "DD-r²SCAN": 3.7, "r²SCAN": 3.8}, {"member": "O on a site of C", "HSE06": 6.0, "DD-r²SCAN": 6.0, "r²SCAN": 6.1}, {"member": "Sn on a site of C", "note": "At the charge -1 the O has left its site for the middle of a C–C bond, and the other guest has moved towards the emptied site, so the pair's name fits poorly.", "HSE06": 17.7, "DD-r²SCAN": 17.9, "r²SCAN": 18.3}, {"member": "a vacancy of C", "HSE06": 0.5, "DD-r²SCAN": 0.5, "r²SCAN": 0.6}], "agreement": {"margin": 0.7, "all methods": {"on_each_member's_sign": {"agree": 8, "disagree": 0, "too_close_to_tell": 1}, "on_each_pair's_order": {"agree": 30, "disagree": 0, "too_close_to_tell": 6}}, "DD-r²SCAN against HSE06": {"on_each_member's_sign": {"agree": 8, "disagree": 0, "too_close_to_tell": 1}, "on_each_pair's_order": {"agree": 30, "disagree": 0, "too_close_to_tell": 6}, "mean_difference": 0.0444, "mean_absolute_difference_as_percent_of_the_mean_size": 0.6, "mean_absolute_difference_in_changes_between_members_as_percent_of_their_mean_size": 1.1}, "r²SCAN against HSE06": {"on_each_member's_sign": {"agree": 8, "disagree": 0, "too_close_to_tell": 1}, "on_each_pair's_order": {"agree": 30, "disagree": 0, "too_close_to_tell": 6}, "mean_difference": 0.256, "mean_absolute_difference_as_percent_of_the_mean_size": 3.2, "mean_absolute_difference_in_changes_between_members_as_percent_of_their_mean_size": 3.0}}}]}